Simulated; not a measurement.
{"formula": "KCmS4", "space_group": "P4/nbm", "property": "magnetic ordering temperature, exchange couplings and magnons", "method": {"name": "r²SCAN fit to collinear orders' energies, with a classical Monte Carlo", "program": "The DFT code and UppASD 6.0.2", "known_error": "Our tests had too few crystals with such spins to give its error."}, "notes": ["The couplings are from the energies of collinear orders, with the relaxed crystal held. 13 runs were made, in cells of up to 24 atoms. The k-meshes have 16 to 36 points.", "The Curie–Weiss temperature is much rougher than an ordering temperature, and can have the wrong sign where couplings compete.", "With the same couplings, quantum spins S would have mean-field and Curie–Weiss temperatures (S + 1)/S times as large as these classical ones.", "The remaining notes are on the crystal's structure and ground state.", "Nearly all the compounds of Cm from which the hull is built are copies of like elements' compounds, so a missing competing phase is likelier than usual.", "The gap in r²SCAN is typically 20 to 30% too narrow, by our tests.", "r²SCAN can choose the wrong magnetic order, or give one to a crystal that really has none."], "caution": "Some of these results are doubtful; see the notes after them.", "structure": {"origin_choice": 2, "cell": {"a": 6.005, "c": 7.973}, "sites": [["K", "2a", 0.25, 0.25, 0], ["Cm", "2b", 0.25, 0.25, 0.5], ["S", "8m", 0.1261, 0.8739, 0.2907]], "relaxed_in": "r²SCAN", "starting_structure": "a guess, made by putting other elements into another crystal's structure, with its cell estimated from like compounds, by learned potentials and a fit to DFT's volumes"}, "values": {"neel_temperature_K": null}, "ground_state": {"method": "r²SCAN", "program": "dft", "energy_above_hull_meV_per_atom": 7, "magnetic_order": "antiferromagnetic"}, "notes_on_the_results": {"notes": ["Because of the f moments of Cm, none of the figures below is given as a value.", "They are fitted to E = −Σ J e·e over pairs of unit vectors, so a positive J favours parallel spins. There are 4 couplings, out to 8.5 Å, which take in those of longer bonds. Of the couplings, 1 is too small to tell from none, and taken as none. The fit misses the energies by 0.03 meV per spin, where those energies span 15 meV per spin. The spins are Cm 7.0 μB, by the orders' net moments. Spin–orbit coupling is left out, and the functional describes the f moments of Cm badly, so what follows may be far from the truth.", "The chief couplings in meV, each with the first atom's number of such neighbours and how their spins lie: Cm–Cm −3.85 (4 at 4.25 Å, opposed), −0.67 (4 at 6.01 Å, parallel), −0.17 (4 at 8.49 Å, parallel).", "All of one atom's couplings add up to: Cm +12.0 meV. In such a sum each counts as positive where it favours this order. In the model, parallel spins lie 15 meV per spin above this order, with the structure held.", "In the model this order is stable against every small turn, so no spiral, canting or other order lies lower.", "In a classical Monte Carlo (UppASD) it orders at 15 K, against 47 K in mean field. In one direction its order has next to no stiffness, since its layers or chains are hardly coupled or since couplings cancel, and a lone layer or chain of such spins never quite orders. So the Monte Carlo's figure is only an estimate: the temperature at which the order spreads across the finite sample that was simulated, or across one of its layers. Whether and where the real crystal orders would depend on its anisotropy and on quantum fluctuations, which are left out. The Curie–Weiss temperature is −73 K for these classical spins.", "Magnons, by UppASD's linear spin-wave theory without anisotropy: their band is 3.3 meV wide, and long waves travel at 1.4 km/s in the fastest direction. The long waves' speed in the slowest direction couldn't be settled."]}, "run_times": {"this_property": ["r²SCAN single point, 13 runs (spin-polarised): from 41 s (12 atoms, 36 k-points) to 2.5 min (24 atoms, 16 k-points) on 4 vCPUs (Intel Xeon), summing to 17 min.", "UppASD, classical Heisenberg Monte Carlo temperature scan with the model's ground state and spin waves (2 spins and 12 couplings per cell, supercells of some thousands of spins): 22 s on 16 vCPUs (Intel Xeon).", "Together these used 76 vCPU-minutes."]}}